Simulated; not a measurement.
{"property": "segregation of a dopant, solute or vacancy to a planar fault", "host": "NiAl", "host_structure": "B2", "fault": "antiphase boundary on (1 1 0), with a shift of 1/2[1 -1 1]", "guest": "V on a site of Al", "series": ["Guests on sites of Al at the antiphase boundary on (1 1 0), with a shift of 1/2[1 -1 1] in B2 NiAl"], "definition": "A segregation energy is that of the cell with the guest at a site, less that with it at the reference, 11.2 Å from the fault's middle. A negative one means that the fault binds the guest. As the clean fault relaxed, its two sides moved 0.8 Å sideways from the ideal structure's.", "method": "r²SCAN, with plane waves and PAW, in a fixed periodic cell of 144 sites, in which the faults lie 24 Å apart and the guest 8.1 Å from its images. The learned potential PET-MAD, which knows no charge, relaxed 15 starts, with the guest or its neighbours pushed off each site. r²SCAN relaxed every atom, from each ideal site, keeping each start's symmetry. The plane waves faded out smoothly about a cutoff of 480 eV, with Gaussian smearing of 0.2 eV, and energies are taken to zero width. It was relaxed on 3×3×1 k-points, and its energy is on 9×8×2. The DFT code's search for lower electronic states ran on each final structure, on the coarser mesh, and included magnetic ones. PBEsol and RPBE repeated the main sites as single points on r²SCAN's structures, at 360 and 360 eV. The structures were scaled by 0.999 for PBEsol and 1.018 for RPBE, which brings the pure host to that functional's own volume. There is no spin–orbit coupling, and no vibration or temperature. Neighbours are listed out to 3.03 Å, or to 1.22 times the nearest one's distance if that is more.", "known_errors": "These segregation energies haven't been checked against measurements. Wider or longer cells, or denser k-meshes, moved the energies of ten substitutional solutes in nonmagnetic elemental metals by 0.005 eV (5%) on average, and at most by 0.02. Larger cells weren't tried in compounds. A search with three times the starts and no symmetry changed one of 13 cases drawn at random, none of them an interstitial, by over 0.01 eV. That was Ni in TiN, by 0.06, which can leave its site in several directions. A metal's expansion is an estimate, corrected by the finer mesh's stress and a guessed stiffness, and can differ by 0.05 Å from its relaxed structure's.", "segregation_energy_on_the_site_nearest_the_fault's_middle_eV": {"r2SCAN": -0.147, "PBEsol": -0.147, "RPBE": -0.135}, "agreement": "The methods agree on the sign. They span 0.012, or 8% of their mean size.", "sites": [{"height_ang": -1.08, "segregation_energy_eV": {"r2SCAN": -0.147, "PBEsol": -0.147, "RPBE": -0.135}, "r2SCAN": {"without_the_guest": {"neighbours_ang": "2 Ni at 2.449, 2 Ni at 2.477, 2 Ni at 2.484, 1 Ni at 2.497, 2 Al at 2.736, 2 Al at 2.827, 2 Al at 2.864", "bader_charge_e": 1.84}, "neighbours_ang": "3 Ni at 2.435, 1 Ni at 2.453, 1 Ni at 2.458, 2 Ni at 2.463, 2 Al at 2.672, 1 Al at 2.864, 1 Al at 2.869, 1 Al at 2.877, 1 Al at 2.918", "move_off_the_site_ang": 0.09, "bader_charge_e": 0.96, "segregation_on_the_coarser_mesh_eV": -0.112}}, {"height_ang": -3.05, "segregation_energy_eV": {"r2SCAN": -0.137, "PBEsol": -0.128, "RPBE": -0.121}, "r2SCAN": {"without_the_guest": {"neighbours_ang": "2 Ni at 2.468, 6 Ni at 2.481, 2 Al at 2.827, 3 Al at 2.863, 1 Al at 2.890", "bader_charge_e": 1.96}, "neighbours_ang": "2 Ni at 2.416, 6 Ni at 2.450, 1 Al at 2.827, 1 Al at 2.839, 2 Al at 2.875, 1 Al at 2.883, 1 Al at 2.910", "move_off_the_site_ang": 0.03, "bader_charge_e": 1.08, "segregation_on_the_coarser_mesh_eV": -0.114}}, {"height_ang": -5.09, "segregation_energy_eV": {"r2SCAN": 0.018}, "r2SCAN": {"without_the_guest": {"neighbours_ang": "4 Ni at 2.478, 4 Ni at 2.482, 3 Al at 2.859, 2 Al at 2.864, 1 Al at 2.890", "bader_charge_e": 1.93}, "neighbours_ang": "4 Ni at 2.440, 4 Ni at 2.449, 3 Al at 2.870, 1 Al at 2.874, 1 Al at 2.879, 1 Al at 2.906", "move_off_the_site_ang": 0.01, "bader_charge_e": 1.08, "segregation_on_the_coarser_mesh_eV": 0.04}}, {"height_ang": -9.14, "segregation_energy_eV": {"r2SCAN": -0.017}, "r2SCAN": {"without_the_guest": {"neighbours_ang": "8 Ni at 2.479, 5 Al at 2.864, 1 Al at 2.869", "bader_charge_e": 1.94}, "neighbours_ang": "3 Ni at 2.439, 4 Ni at 2.444, 1 Ni at 2.447, 3 Al at 2.875, 3 Al at 2.879", "move_off_the_site_ang": 0.01, "bader_charge_e": 1.08, "segregation_on_the_coarser_mesh_eV": -0.01}}, {"height_ang": -11.16, "role": "the reference", "stands_at_eV": 0.0, "r2SCAN": {"without_the_guest": {"neighbours_ang": "8 Ni at 2.481, 6 Al at 2.864", "bader_charge_e": 1.94}, "neighbours_ang": "8 Ni at 2.444, 6 Al at 2.877", "move_off_the_site_ang": 0.0, "bader_charge_e": 1.08}}], "relaxation_volume_at_the_reference_from_the_cell's_pressure_r2SCAN_ang3": 1.0, "clean_fault_r2SCAN": {"energy_mJ_per_m2": 550, "expansion_along_the_normal_ang": 0.09, "volume_for_each_site_ang3": 11.79}, "perfect_crystal_r2SCAN": {"space_group": "Pm-3m (221)", "unstrained_cell_to_which_the_indices_refer": {"a_ang": 2.864, "b_ang": 2.864, "c_ang": 2.864, "alpha": 90.0, "beta": 90.0, "gamma": 90.0}, "bulk_modulus_at_fixed_shape_and_sites_GPa": 176}, "structures_r2SCAN": {"about": "The atoms are those nearest the guest, in Å from it, with z along the fault's normal.", "cell_ang": [[0.0, 8.1, 0.0], [-8.592, 0.0, 0.0], [-1.432, -2.842, 24.389]], "at_a_height_of_-1.08_ang": ["V 0.000 0.000 0.000", "Ni -1.424 -1.974 -0.057", "Ni -0.002 1.295 2.062", "Ni 1.423 -1.976 -0.055", "Ni 1.392 2.020 -0.040", "Ni -1.398 2.021 -0.042", "Ni -1.389 0.037 -2.033", "Ni 1.386 0.036 -2.035", "Al -1.441 -0.752 2.121", "Al 1.440 -0.753 2.122", "Al 2.863 0.027 -0.082", "Al -2.868 0.028 -0.083", "Al -0.002 -1.999 -2.069", "Al -0.002 2.062 -2.064", "Ni -0.002 -2.754 2.047", "Ni 2.856 1.285 2.059", "Ni -2.860 1.285 2.059", "Al -0.002 -4.013 -0.105", "Al 2.859 -1.988 -2.061", "Al -2.863 -1.987 -2.062", "Al 2.854 2.049 -2.058", "Al -2.859 2.049 -2.058", "Al -0.002 0.045 -4.093", "Al -1.430 3.310 2.107", "Al 1.427 3.311 2.107", "Ni -0.001 -0.756 4.114", "Ni -2.872 -2.775 2.067", "Ni 2.872 -2.776 2.067", "Al 1.434 1.274 4.084", "Al -1.436 1.273 4.085"], "at_the_reference": ["V 0.000 0.000 0.000", "Ni 1.410 -0.005 1.995", "Ni -1.407 -0.001 -1.997", "Ni -1.410 -0.003 1.996", "Ni 1.407 -0.001 -1.998", "Ni 1.407 1.999 0.002", "Ni -1.408 -1.999 0.001", "Ni -1.409 2.000 0.001", "Ni 1.409 -1.999 0.002", "Al 0.000 2.031 2.035", "Al 2.875 -0.001 -0.001", "Al -2.875 -0.001 -0.002", "Al 0.000 2.033 -2.037", "Al 0.000 -2.035 2.035", "Al 0.000 -2.033 -2.037", "Al 2.861 2.019 2.020", "Al -2.861 2.019 2.020", "Al 0.000 0.001 -4.044", "Al 2.860 2.021 -2.024", "Al 2.861 -2.024 2.021", "Al 2.860 -2.021 -2.023", "Al -2.861 2.021 -2.024", "Al -2.860 -2.023 2.021", "Al -2.861 -2.021 -2.024", "Al 0.000 0.004 4.046", "Al 0.000 4.050 -0.001"]}, "run_times": ["r²SCAN relaxation of the perfect crystal, in the DFT code (2 atoms): 16 s on 8 vCPUs (AMD EPYC).", "a search of a boundary's structures on the learned potential PET-MAD (24 atoms): 40 s on 16 vCPUs (AMD EPYC).", "r²SCAN relaxation of a fault, with single points of it and of the perfect crystal, in the DFT code (24 atoms): 543 s on 16 vCPUs (AMD EPYC).", "a search of a guest's sites and forms on the learned potential PET-MAD (144 atoms): 59 s on 16 vCPUs (AMD EPYC).", "r²SCAN runs of the wide cell without a guest, in the DFT code, 2 runs (144 atoms): 384 to 497 s each on 16 vCPUs (AMD EPYC, Intel Xeon).", "r²SCAN relaxation and single point of a guest at one site, in the DFT code (144 atoms): 101 s on one H200.", "r²SCAN relaxation and single point of a guest at one site, in the DFT code, 5 runs (144 atoms): 925 to 1,216 s each on 32 vCPUs (AMD EPYC).", "PBEsol search for the perfect crystal's volume, in the DFT code (2 atoms): 5 s on 8 vCPUs (AMD EPYC).", "PBEsol single points on r²SCAN's structures, in the DFT code, 3 runs (144 atoms): 686 to 1,166 s each on 16 vCPUs (AMD EPYC, Intel Xeon).", "RPBE search for the perfect crystal's volume, in the DFT code (2 atoms): 7 s on 8 vCPUs (AMD EPYC).", "RPBE single points on r²SCAN's structures, in the DFT code, 3 runs (144 atoms): 867 to 1,260 s each on 16 vCPUs (AMD EPYC, Intel Xeon)."]}